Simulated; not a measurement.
{"material": "I-42d SiO₂(110) on P2/c ScTaO₄(010)", "family": "junctions of semiconductors and insulators", "design": {"substrate": "ScTaO4", "film": "SiO2 I-42d", "fit": 1}, "method": "One abrupt interface between two stoichiometric slabs in vacuum, at 0 K, with the film strained to the substrate. Indices are on the axes of each space group's standard setting. Each crystal was relaxed beforehand in r²SCAN+rVV10 in VASP. The learned potential PET-MAD ranked its faces and endings, and with D3 chose the arrangement, and but for magnetic metals and some other magnets set the film's thinning and inner displacements and each slab's far face, which DFT holds as they are. r²SCAN+rVV10 in our DFT code (PAW, 480 eV, dipole correction) relaxed up to 6 Å on each side of the interface, and the same atoms of each slab alone, for up to three pairs of endings. The values are those of the pair with the highest work of separation less the cost of its two cuts, which is the potential's less what the bare slabs gain in DFT. Band edges are those of the unstrained bulk crystals in HSE06, plus any spin–orbit shift from r²SCAN in VASP, lined up by the atoms' potentials in each slab's middle, and followed to the interface along any field there.", "check_against_measurements": {"summary": "The valence offsets were compared with published measurements on 103 pairs, whatever face was measured, and the conduction offsets on 40, many of them derived from measured gaps. They were 0.91 and 0.93 eV off (root mean square). Half of the valence offsets were within 0.38 eV, but 19 missed by over 1 eV, and the worst by 3.9 eV. Sorted afterwards, those with a face that is said to be made neutral by a partly filled plane, or with a warning of a field, did no better than predicting no change, and those with a gap of over 6 eV were about 1.2 eV off. The work and the dipole are unchecked. About a fifth of the library was added after this comparison: most of its magnets, ordered alloys and semimetals, every crystal of over 24 atoms, and those with Pr, Nd or a noble gas.", "properties": {"valence offset": {"bar": "missed, with a mean error in a change of 0.92 eV, against a bar of 0.35 and 1.76 for predicting no change", "least_change_taken_as_resolved": "0.95 eV"}, "conduction offset": {"bar": "missed, with a mean error in a change of 0.70 eV, against a bar of 0.35 and 1.42 for predicting no change", "least_change_taken_as_resolved": "0.95 eV"}}}, "known_limit": "Our DFT code often warns that a k-mesh, which is shifted off Γ, lacks the crystal's symmetry. For 107 bulk crystals with that warning, the HSE06 gaps were within 0.1 eV of VASP's. Its effect on the slabs is untested.", "warnings": ["Nothing tests how far the two crystals would react in time, or whether this interface could be grown. Other faces, endings or oxygen contents can give very different values."], "substrate": {"formula": "ScTaO4", "space_group": "P2/c", "lattice_lengths_A": [4.803, 5.675, 5.108], "face": "(010)", "cells_in_the_ending": 1, "outer_planes_before_relaxing": "O₂, Sc at 0.4 Å, Ta at 1.2 Å, O₂ at 1.6 Å", "on_the_relaxed_bare_face": "each element's outermost atom lies at a depth of 0.0 Å for O, 0.6 Å for Sc and 1.1 Å for Ta", "hse06_gap_eV": 5.79, "r2scan_rvv10_gap_without_spin_orbit_coupling_eV": 4.66, "spin_orbit_coupling_included": true, "bare_ionisation_energy_eV": 8.11, "bare_electron_affinity_eV": 2.31}, "film": {"formula": "SiO2", "space_group": "I-42d", "lattice_lengths_A": [4.886, 4.886, 7.298], "face": "(110)", "cells_in_the_ending": 1, "outer_planes_before_relaxing": "O, Si at 0.5 Å, O at 1.0 Å, O at 1.7 Å", "on_the_relaxed_bare_face": "each element's outermost atom lies at a depth of 0.0 Å for O and 0.8 Å for Si", "note": "The lattice lengths are the unstrained crystal's, and the bare levels the strained film's.", "hse06_gap_eV": 7.83, "r2scan_rvv10_gap_without_spin_orbit_coupling_eV": 6.53, "spin_orbit_coupling_included": false, "bare_ionisation_energy_eV": 11.27, "bare_electron_affinity_eV": 3.44}, "fit": "1 cell of SiO₂(110) on 1 of ScTaO₄(010), with [1-1-1] along [100], in 24.5 Å² and 81 atoms; the film is strained by +2.1% and −4.7% in the plane and +0.7% along its normal", "values": {"valence_offset_eV": -0.72, "conduction_offset_eV": 1.31, "work_of_separation_J_per_m2": 2.8, "shortest_distance_across_A": 1.66, "interface_dipole_eV": 2.44, "alignment": "straddling (type I), with the lower conduction edge in ScTaO₄ and the higher valence edge in ScTaO₄"}, "standard_errors": {}, "definitions": {"valence_offset_eV": "The film's valence edge less the substrate's.", "conduction_offset_eV": "The film's conduction edge less the substrate's.", "work_of_separation_J_per_m2": "The energy to part the interface into two relaxed slabs, with the film still strained.", "shortest_distance_across_A": "The shortest distance between an atom of the substrate and one of the film.", "interface_dipole_eV": "How far joining raises the film's levels against the substrate's, from where a common vacuum level puts them."}, "search": ["the learned potential PET-MAD, with D3's dispersion, relaxed 32 placings, and has a work of separation of 2.78 J/m² for this one", "ScTaO₄ ends, before relaxing and in one cell of its face, in O₂, Sc at 0.4 Å, Ta at 1.2 Å, O₂ at 1.6 Å", "SiO₂ ends, before relaxing and in one cell of its face, in O, Si at 0.5 Å, O at 1.0 Å, O at 1.7 Å"], "other_endings": [], "bonding": "shortest distance across 1.66 Å (Si–O, the film's atom first); contacts within 1.17 times their covalent radii and 0.7 Å of both atoms' shortest: Si–O 4.1 per nm² at 1.66 Å, O–Sc 8.2 per nm² at 1.97–2.62 Å", "structure": {"cell_A": [[4.803, 0.0, 0.0], [0.13, 5.107, 0.0], [0.0, 0.0, 56.0]], "symbols": "O O Sc Ta O O O O Ta Sc O O O O Sc Ta O O O O Ta Sc O O O O Sc Ta O O O O Ta Sc O O O O Sc Ta O O O O Ta Sc O O O Si O O Si O O Si O O Si O O Si O O Si O O Si O O Si O O Si O O Si O O Si O", "substrate_atoms": 48, "positions_from_the_learned_potential_A": [[1.29, 2.29, 7.56], [3.56, 0.28, 7.56], [4.89, 3.84, 8.17], [2.42, 1.28, 8.64], [1.44, 4.84, 9.18], [3.54, 2.83, 9.18], [3.47, 0.29, 10.33], [1.39, 2.27, 10.33], [2.5, 3.83, 10.79], [0.03, 1.28, 11.55], [3.74, 3.02, 11.94], [1.25, 4.64, 11.95], [1.19, 2.07, 13.22], [3.68, 0.48, 13.22], [4.9, 3.83, 13.58], [2.43, 1.28, 14.4], [1.48, 4.78, 14.81], [3.52, 2.88, 14.81], [3.46, 0.33, 16.01], [1.41, 2.23, 16.01], [2.5, 3.83, 16.42], [4.84, 1.28, 17.24], [3.75, 3.04, 17.6], [1.25, 4.62, 17.6], [1.19, 2.07, 18.9], [3.68, 0.48, 18.9], [4.9, 3.83, 19.25], [2.43, 1.28, 20.08], [1.48, 4.78, 20.49], [3.52, 2.88, 20.49], [3.46, 0.33, 21.68], [1.41, 2.23, 21.68], [2.5, 3.83, 22.09], [4.84, 1.28, 22.92], [3.75, 3.04, 23.27], [1.25, 4.62, 23.27], [1.18, 2.06, 24.58], [3.66, 0.47, 24.55], [0.11, 3.84, 24.91], [2.41, 1.22, 25.75], [1.49, 4.74, 26.16], [3.54, 2.85, 26.1], [3.56, 0.27, 27.28], [1.46, 2.18, 27.41], [2.64, 3.71, 27.7], [4.75, 1.17, 28.7], [3.79, 2.92, 28.86], [1.6, 4.78, 29.03], [3.91, 4.02, 48.44], [4.37, 2.94, 47.5], [1.02, 2.31, 47.27], [3.47, 2.26, 46.33], [1.92, 2.43, 45.93], [1.6, 3.89, 45.31], [1.56, 1.33, 44.81], [1.97, 4.98, 44.19], [3.51, 4.78, 43.76], [1.11, 4.79, 42.85], [4.38, 5.02, 42.41], [3.97, 1.41, 41.88], [4.03, 3.97, 41.24], [4.31, 2.47, 40.71], [1.04, 2.25, 40.27], [3.44, 2.24, 39.37], [1.91, 2.47, 38.93], [1.63, 3.97, 38.4], [1.56, 1.41, 37.76], [1.97, 5.02, 37.23], [3.51, 4.8, 36.79], [1.11, 4.79, 35.89], [4.38, 5.02, 35.45], [4.01, 1.41, 34.91], [3.99, 3.97, 34.3], [4.31, 2.49, 33.75], [1.04, 2.37, 33.28], [3.44, 2.2, 32.42], [1.95, 2.61, 31.97], [1.9, 4.15, 31.54], [1.51, 1.6, 30.75], [2.23, 0.13, 30.44], [3.77, 0.33, 30.18]], "relaxed_positions_A": [[1.29, 2.29, 7.56], [3.56, 0.28, 7.56], [4.89, 3.84, 8.17], [2.42, 1.28, 8.64], [1.44, 4.84, 9.18], [3.54, 2.83, 9.18], [3.47, 0.29, 10.33], [1.39, 2.27, 10.33], [2.5, 3.83, 10.79], [0.03, 1.28, 11.55], [3.74, 3.02, 11.94], [1.25, 4.64, 11.95], [1.19, 2.07, 13.22], [3.68, 0.48, 13.22], [4.9, 3.83, 13.58], [2.43, 1.28, 14.4], [1.48, 4.78, 14.81], [3.52, 2.88, 14.81], [3.46, 0.33, 16.01], [1.41, 2.23, 16.01], [2.5, 3.83, 16.42], [4.84, 1.28, 17.24], [3.75, 3.04, 17.6], [1.25, 4.62, 17.6], [1.19, 2.07, 18.9], [3.68, 0.48, 18.9], [4.9, 3.83, 19.25], [2.43, 1.28, 20.08], [1.48, 4.78, 20.49], [3.52, 2.88, 20.49], [3.46, 0.33, 21.68], [1.41, 2.23, 21.68], [2.5, 3.83, 22.09], [4.84, 1.28, 22.92], [3.75, 3.04, 23.27], [1.25, 4.62, 23.27], [1.18, 2.06, 24.59], [3.66, 0.47, 24.55], [0.11, 3.84, 24.91], [2.41, 1.22, 25.76], [1.48, 4.74, 26.17], [3.54, 2.85, 26.1], [3.56, 0.27, 27.29], [1.45, 2.18, 27.42], [2.64, 3.71, 27.7], [4.76, 1.17, 28.7], [3.78, 2.92, 28.87], [1.6, 4.79, 29.04], [3.92, 4.03, 48.44], [4.38, 2.94, 47.5], [1.03, 2.32, 47.27], [3.48, 2.27, 46.33], [1.93, 2.44, 45.92], [1.6, 3.89, 45.31], [1.57, 1.34, 44.81], [1.98, 4.98, 44.19], [3.52, 4.79, 43.75], [1.11, 4.8, 42.84], [4.38, 5.03, 42.41], [3.97, 1.42, 41.87], [4.04, 3.97, 41.24], [4.32, 2.48, 40.7], [1.05, 2.25, 40.27], [3.45, 2.25, 39.36], [1.92, 2.48, 38.93], [1.64, 3.97, 38.39], [1.57, 1.42, 37.76], [1.98, 5.03, 37.23], [3.52, 4.81, 36.79], [1.11, 4.8, 35.89], [4.38, 5.03, 35.45], [4.01, 1.42, 34.91], [3.99, 3.97, 34.3], [4.32, 2.49, 33.75], [1.06, 2.38, 33.3], [3.45, 2.21, 32.42], [1.96, 2.61, 31.98], [1.9, 4.16, 31.55], [1.51, 1.6, 30.76], [2.23, 0.14, 30.44], [3.77, 0.33, 30.18]], "largest_force_eV_per_A": 0.047}, "run_times": ["structure search with the learned potential PET-MAD and D3 (81 atoms): 314 s on 16 vCPUs (AMD EPYC).", "r²SCAN+rVV10 potentials and edges of a bulk crystal in our DFT code, 2 runs (6 to 12 atoms): 5 to 6 s each on 16 vCPUs (AMD EPYC).", "HSE06 band edges of a bulk crystal in our DFT code, 2 runs (6 to 12 atoms): 8 to 11 s each on 16 vCPUs (AMD EPYC).", "r²SCAN+rVV10 relaxation of a slab in our DFT code, 3 runs (33 to 81 atoms): 24 to 143 s each on 16 vCPUs (AMD EPYC).", "r²SCAN+rVV10 single point of a slab in our DFT code, 3 runs (33 to 81 atoms): 12 to 52 s each on 16 vCPUs (AMD EPYC)."]}